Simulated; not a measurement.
{"formula": "Ca6RuN5", "space_group": "Cmcm", "property": "altermagnetism and spin splitting", "method": {"name": "r²SCAN", "program": "dft", "known_error": "Its classing of a given order agreed with a second analysis for all 137 antiferromagnets in our tests, so it is as sure as the calculated order and structure."}, "notes": ["These values belong to the calculated collinear order, which may well not be the real one, and another order would have others.", "In the calculated order, spins are opposed in all of the Ru–Ru pairs at 6.19 Å and in none at 6.24 Å. The real crystal's pattern can be another.", "The remaining notes are on the crystal's structure and ground state.", "r²SCAN can choose the wrong magnetic order, or give one to a crystal that really has none."], "caution": "The crystal's structure or ground state is in some doubt; see the notes after the results.", "values": {"is_altermagnet": false, "largest_spin_moment_within_a_sphere_μB": 0.43}, "structure": {"cell": {"a": 10.769, "b": 6.297, "c": 12.378}, "sites": [["Ca", "8f", 0, 0.0954, 0.118], ["Ca", "16h", 0.196, 0.3004, 0.6174], ["Ru", "4c", 0, 0.4815, 0.25], ["N", "4c", 0, 0.792, 0.25], ["N", "8e", 0.1674, 0, 0], ["N", "8g", 0.1533, 0.3484, 0.25]], "relaxed_in": "r²SCAN", "starting_structure": "a guess, made by putting other elements into another crystal's structure, and relaxing or resizing it with learned potentials"}, "ground_state": {"method": "r²SCAN", "program": "dft", "energy_above_hull_meV_per_atom": 43, "magnetic_order": "antiferromagnetic", "kind_of_order_is_decided_in_this_method": false}, "notes_on_the_results": {"notes": ["It isn't an altermagnet, since an inversion takes one spin's atoms to the other's, which makes the two spins' bands the same at every k-point. None of the orders that were searched is one.", "The remaining notes are on the crystal's structure and ground state.", "The crystal's relaxation began in space group P6_3/mcm with 24 atoms in the primitive cell, and didn't keep that symmetry.", "The magnetic order is undecided, since the lowest states are too close to rank with confidence.", "The gap depends on the order: in r²SCAN and on the same k-points, another state, with a net moment of 1.0 μB per formula unit, has a gap that is 0.10 eV narrower.", "Without a U, the gap in r²SCAN of a compound with moments on an open d shell can be several times too narrow.", "The ground state leaves out spin–orbit coupling, which is strong on Ru, and can change or remove the moments, and with them the order and any gap."]}}